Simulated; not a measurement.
{"series": "Adsorption of ClF3 on α-Al₂O₃(0001)", "what_changes": "how the surface is ended", "about": "These values are gathered from the members' own records, and the series may have further members that aren't given here. A pair of members is compared in the methods that have both. The methods disagree on it if two put it in opposite orders, each by more than any stated margin, and it's otherwise too close to tell if one is within that margin. Signs are counted likewise. A percentage is null where the mean size is within the margin. Agreement between methods doesn't show that they're right.", "quantities": [{"quantity": "adsorption energy, in eV", "methods_and_checks": ["Plane-wave PAW DFT, with one adsorbate in a periodic slab's cell. A learned potential proposed the poses, r²SCAN+rVV10 relaxed the best, and the other functionals took its lowest structure, which they relaxed again on metals and left as it was elsewhere, so another form may be lower in them. Each value is for the lowest structure found in which the adsorbate stays whole, counted from the clean slab and the free adsorbate, and is negative for binding. A member that reacted in every start, or in effect in its lowest structure, is missing. Reactions weren't searched for and no barrier was calculated, so a member with no remark on a lower product may be only metastable too. Members can also differ in their cell, as each one's coverage shows, and unlike surfaces in their slab's thickness and in how fully they're ended."], "members": [{"member": "bare α-Al₂O₃(0001)", "note": "0.7 per nm²; F bonded to the surface's Al at 1.83 Å; the search also met a lower product of a reaction, at -4.70 eV in r²SCAN+rVV10; its class is unchecked against measurements", "r²SCAN+rVV10": -1.26, "rev-vdW-DF2": -1.08, "RPBE-D3": -0.94, "HSE06-D3": -1.11, "ωB97M-V": -1.21}, {"member": "fluorinated α-Al₂O₃(0001), with 15.3 bridging F per nm²", "note": "0.7 per nm²; no bond to the surface; its class is unchecked against measurements", "r²SCAN+rVV10": -0.29, "rev-vdW-DF2": -0.2, "RPBE-D3": -0.17, "HSE06-D3": -0.23, "ωB97M-V": -0.27}, {"member": "hydroxylated α-Al₂O₃(0001), with 15.3 bridging OH per nm²", "note": "0.7 per nm²; Cl partly bonded to the surface's O at 2.17 Å, hydrogen-bonded; its class is unchecked against measurements", "r²SCAN+rVV10": -1.21, "rev-vdW-DF2": -1.24, "RPBE-D3": -1.11, "HSE06-D3": -0.92, "ωB97M-V": -0.79}], "agreement": {"margin": 0.05, "all methods": {"on_each_member's_sign": {"agree": 3, "disagree": 0}, "on_each_pair's_order": {"agree": 2, "disagree": 1}}, "rev-vdW-DF2 against r²SCAN+rVV10": {"on_each_member's_sign": {"agree": 3, "disagree": 0}, "on_each_pair's_order": {"agree": 2, "disagree": 0, "too_close_to_tell": 1}, "mean_difference": 0.08, "mean_absolute_difference_as_percent_of_the_mean_size": 10.9, "mean_absolute_difference_in_changes_between_members_as_percent_of_their_mean_size": 21.6}, "RPBE-D3 against r²SCAN+rVV10": {"on_each_member's_sign": {"agree": 3, "disagree": 0}, "on_each_pair's_order": {"agree": 2, "disagree": 0, "too_close_to_tell": 1}, "mean_difference": 0.18, "mean_absolute_difference_as_percent_of_the_mean_size": 19.6, "mean_absolute_difference_in_changes_between_members_as_percent_of_their_mean_size": 22.7}, "HSE06-D3 against r²SCAN+rVV10": {"on_each_member's_sign": {"agree": 3, "disagree": 0}, "on_each_pair's_order": {"agree": 2, "disagree": 0, "too_close_to_tell": 1}, "mean_difference": 0.167, "mean_absolute_difference_as_percent_of_the_mean_size": 18.1, "mean_absolute_difference_in_changes_between_members_as_percent_of_their_mean_size": 23.7}, "ωB97M-V against r²SCAN+rVV10": {"on_each_member's_sign": {"agree": 3, "disagree": 0}, "on_each_pair's_order": {"agree": 2, "disagree": 0, "too_close_to_tell": 1}, "mean_difference": 0.163, "mean_absolute_difference_as_percent_of_the_mean_size": 17.8, "mean_absolute_difference_in_changes_between_members_as_percent_of_their_mean_size": 41.2}}}]}